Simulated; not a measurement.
{"material": "F-43m GaP(110) on P-3m1 La₂O₂S(01-11)", "family": "junctions of semiconductors and insulators", "design": {"substrate": "La2O2S", "film": "GaP", "fit": 1}, "method": "One abrupt interface between two stoichiometric slabs in vacuum, at 0 K, with the film strained to the substrate. Each crystal was relaxed beforehand in r²SCAN+rVV10 in VASP. The learned potential PET-MAD ranked its faces and endings, and with D3 chose the arrangement, and but for a ferromagnet set the film's thinning and inner displacements and each slab's far face, which DFT holds as they are. r²SCAN+rVV10 in our DFT code (PAW, 480 eV, dipole correction) relaxed up to 6 Å on each side of the interface, and the same atoms of each slab alone, for up to three pairs of endings. The values are those of the pair with the highest work of separation less what its two cuts cost in the potential. Band edges are those of the unstrained bulk crystals in HSE06, plus any spin–orbit shift from r²SCAN in VASP, lined up by the atoms' potentials in each slab's middle, and followed to the interface along any field there.", "check_against_measurements": {"summary": "The valence offsets were compared with published measurements on 103 pairs, whatever face was measured, and the conduction offsets on 40, many of them derived from measured gaps. They were 0.91 and 0.93 eV off (root mean square). Half of the valence offsets were within 0.38 eV, but 19 missed by over 1 eV, and the worst by 3.9 eV. Sorted afterwards, those with a face that is said to be made neutral by a partly filled plane, or with a warning of a field, did no better than predicting no change, and those with a gap of over 6 eV were about 1.2 eV off. The work and the dipole are unchecked. About a fifth of the library was added after this comparison: most of its magnets, ordered alloys and semimetals, every crystal of over 24 atoms, and those with Pr, Nd or a noble gas.", "properties": {"valence offset": {"bar": "missed, with a mean error in a change of 0.92 eV, against a bar of 0.35 and 1.76 for predicting no change", "least_change_taken_as_resolved": "0.95 eV"}, "conduction offset": {"bar": "missed, with a mean error in a change of 0.70 eV, against a bar of 0.35 and 1.42 for predicting no change", "least_change_taken_as_resolved": "0.95 eV"}}}, "known_limit": "Our DFT code often warns that a k-mesh, which is shifted off Γ, lacks the crystal's symmetry. For 107 bulk crystals with that warning, the HSE06 gaps were within 0.1 eV of VASP's. Its effect on the slabs is untested.", "warnings": ["Nothing tests whether the two crystals would react, or whether this interface could be grown. Other faces, endings or oxygen contents can give very different values."], "substrate": {"formula": "La2O2S", "space_group": "P-3m1", "lattice_lengths_A": [4.042, 4.042, 6.931], "face": "(01-11)", "cells_in_the_ending": 1, "outer_planes_before_relaxing": "O, LaS at 0.8 Å, La at 1.1 Å, O at 1.8 Å", "hse06_gap_eV": 4.08, "spin_orbit_coupling_included": true, "bare_ionisation_energy_eV": 5.66, "bare_electron_affinity_eV": 1.58}, "film": {"formula": "GaP", "space_group": "F-43m", "lattice_lengths_A": [5.434, 5.434, 5.434], "face": "(110)", "cells_in_the_ending": 1, "outer_planes_before_relaxing": "GaP, GaP at 1.9 Å", "hse06_gap_eV": 2.21, "spin_orbit_coupling_included": true, "bare_ionisation_energy_eV": 5.74, "bare_electron_affinity_eV": 3.53}, "fit": "6 cells of GaP(110) on 4 of La₂O₂S(01-11), with [1-1-1] along [10-1-1], in 125.6 Å² and 240 atoms; the film is strained by +4.7% and −4.3% in the plane and +0.4% along its normal", "values": {"valence_offset_eV": 1.49, "conduction_offset_eV": -0.38, "work_of_separation_J_per_m2": 0.75, "shortest_distance_across_A": 1.92, "interface_dipole_eV": 1.57, "alignment": "straddling (type I), with the lower conduction edge in GaP and the higher valence edge in GaP"}, "standard_errors": {}, "definitions": {"valence_offset_eV": "The film's valence edge less the substrate's.", "conduction_offset_eV": "The film's conduction edge less the substrate's.", "work_of_separation_J_per_m2": "The energy to part the interface into two relaxed slabs, with the film still strained.", "shortest_distance_across_A": "The shortest distance between an atom of the substrate and one of the film.", "interface_dipole_eV": "How far joining raises the film's levels against the substrate's, from where a common vacuum level puts them."}, "search": ["the learned potential PET-MAD, with D3's dispersion, relaxed 32 placings, and has a work of separation of 0.77 J/m² for this one", "La₂O₂S ends, before relaxing and in one cell of its face, in O, LaS at 0.8 Å, La at 1.1 Å, O at 1.8 Å", "GaP ends, before relaxing and in one cell of its face, in GaP, GaP at 1.9 Å"], "other_endings": [], "bonding": "shortest distance across 1.92 Å (Ga–O, the film's atom first); contacts within 1.17 times their covalent radii and 0.7 Å of both atoms' shortest: Ga–O 1.6 per nm² at 1.92–1.94 Å, Ga–S 0.8 per nm² at 2.46 Å, P–La 5.6 per nm² at 2.93–3.53 Å, Ga–La 0.8 per nm² at 3.73 Å", "structure": {"cell_A": [[6.064, 7.765, 0.0], [-10.106, 7.765, 0.0], [0.0, 0.0, 50.4]], "symbols": "O La S La O O La S La O O La S La O O La S La O O La S La O O La S La O O La S La O O La S La O O La S La O O La S La O O La S La O O La S La O O La S La O O La S La O O La S La O O La S La O O La S La O O La S La O O La S La O O La S La O O La S La O O La S La O O La S La O O La S La O Ga P Ga P Ga P Ga P Ga P Ga P Ga P Ga P Ga P Ga P Ga P Ga P Ga P Ga P Ga P Ga P Ga P Ga P Ga P Ga P Ga P Ga P Ga P Ga P Ga P Ga P Ga P Ga P Ga P Ga P Ga P Ga P Ga P Ga P Ga P Ga P Ga P Ga P Ga P Ga P Ga P Ga P Ga P Ga P Ga P Ga P Ga P Ga P Ga P Ga P Ga P Ga P Ga P Ga P Ga P Ga P Ga P Ga P Ga P Ga P", "substrate_atoms": 120, "positions_from_the_learned_potential_A": [[-2.02, 11.27, 6.85], [-4.05, 10.19, 7.39], [-2.02, 7.83, 7.44], [-2.02, 13.36, 7.8], [-4.04, 12.32, 8.55], [-4.04, 9.67, 9.72], [-2.02, 8.57, 10.45], [-8.09, 6.31, 10.66], [-4.04, 11.81, 10.85], [-2.02, 10.73, 11.56], [-2.02, 8.09, 12.84], [-8.08, 6.99, 13.6], [-4.04, 12.5, 13.76], [-2.02, 10.24, 13.93], [-4.04, 9.15, 14.69], [-8.08, 6.51, 15.97], [-4.04, 13.18, 16.72], [-2.02, 10.92, 16.89], [-4.04, 8.66, 17.06], [-4.04, 15.34, 17.81], [-4.11, 12.74, 19.11], [-2.05, 11.64, 19.81], [-4.07, 9.39, 19.99], [-4.05, 14.88, 20.21], [-2.04, 13.78, 20.88], [-2.14, 11.13, 22.09], [-4.05, 10.03, 22.92], [-6.08, 7.88, 22.93], [-1.93, 13.33, 23.24], [-3.84, 12.13, 24.11], [-4.05, 3.5, 6.85], [-0.01, 10.19, 7.39], [2.02, 7.83, 7.44], [-4.04, 5.59, 7.8], [-0.0, 12.32, 8.55], [-0.0, 9.67, 9.72], [2.02, 8.57, 10.45], [-4.04, 6.31, 10.66], [-0.0, 11.81, 10.85], [2.02, 10.73, 11.56], [2.02, 8.09, 12.84], [-4.04, 6.99, 13.6], [-6.06, 4.73, 13.76], [2.02, 10.24, 13.93], [0.0, 9.15, 14.69], [-4.04, 6.51, 15.97], [-6.06, 5.42, 16.72], [-4.04, 3.16, 16.89], [-0.0, 8.66, 17.06], [-6.06, 7.57, 17.81], [-6.07, 4.93, 19.07], [-4.03, 3.85, 19.8], [0.01, 9.36, 19.97], [-6.08, 7.1, 20.15], [-4.02, 6.01, 20.85], [-3.97, 3.27, 22.08], [-0.02, 10.13, 22.83], [-2.07, 7.89, 23.1], [-4.04, 5.59, 23.16], [0.03, 12.31, 23.31], [-6.07, 11.27, 6.85], [-8.09, 10.19, 7.39], [-6.07, 7.83, 7.44], [4.04, 5.59, 7.8], [2.02, 4.56, 8.55], [-8.09, 9.67, 9.72], [-6.07, 8.57, 10.45], [4.04, 6.31, 10.66], [2.02, 4.05, 10.85], [-6.06, 10.73, 11.56], [-6.06, 8.09, 12.84], [4.04, 6.99, 13.6], [2.02, 4.73, 13.76], [-6.06, 10.24, 13.93], [-8.08, 9.15, 14.69], [4.04, 6.51, 15.97], [2.02, 5.42, 16.72], [-6.06, 10.92, 16.89], [-8.08, 8.66, 17.06], [2.02, 7.57, 17.81], [2.05, 4.98, 19.09], [-6.08, 11.65, 19.88], [-8.09, 9.39, 20.03], [2.04, 7.12, 20.15], [3.99, 6.05, 21.05], [-6.11, 11.21, 22.28], [-8.07, 10.05, 23.07], [-10.03, 7.78, 23.14], [4.02, 5.53, 23.41], [1.93, 4.39, 24.31], [-0.0, 3.5, 6.85], [-2.03, 2.42, 7.39], [-0.0, 0.06, 7.44], [-0.0, 5.59, 7.8], [-2.02, 4.56, 8.55], [-2.02, 1.91, 9.72], [-0.0, 0.81, 10.45], [-0.0, 6.31, 10.66], [-2.02, 4.05, 10.85], [0.0, 2.96, 11.56], [-0.0, 0.32, 12.84], [0.0, 6.99, 13.6], [-2.02, 4.73, 13.76], [-0.0, 2.48, 13.93], [4.04, 9.15, 14.69], [-0.0, 6.51, 15.97], [-2.02, 5.42, 16.72], [-0.0, 3.16, 16.89], [4.04, 8.66, 17.06], [-2.02, 7.57, 17.81], [-1.98, 4.95, 19.08], [0.03, 3.86, 19.83], [-2.0, 1.59, 20.02], [-2.02, 7.12, 20.16], [0.04, 6.07, 20.89], [0.13, 3.38, 22.18], [-1.97, 2.37, 22.96], [2.08, 7.91, 23.72], [-0.08, 5.57, 23.22], [-2.04, 4.55, 23.6], [-2.31, 2.3, 42.95], [2.47, 8.2, 43.55], [1.28, 8.13, 41.49], [-0.57, 2.36, 41.41], [-1.93, 2.29, 39.47], [2.61, 8.18, 39.5], [1.28, 8.12, 37.56], [-0.57, 2.35, 37.56], [-1.92, 2.29, 35.64], [2.63, 8.18, 35.64], [1.28, 8.12, 33.71], [-0.57, 2.35, 33.71], [-1.92, 2.29, 31.78], [2.63, 8.18, 31.78], [1.3, 8.16, 29.83], [-0.56, 2.36, 29.84], [-1.85, 2.31, 27.86], [2.65, 8.24, 27.89], [1.22, 8.09, 26.0], [-0.56, 2.48, 25.84], [-7.36, 6.18, 42.95], [-2.59, 12.08, 43.55], [-3.77, 12.01, 41.49], [-5.62, 6.24, 41.41], [-6.98, 6.17, 39.47], [-2.44, 12.06, 39.5], [-3.77, 12.0, 37.56], [-5.62, 6.23, 37.56], [-6.97, 6.18, 35.64], [-2.42, 12.06, 35.64], [-3.77, 12.0, 33.71], [-5.62, 6.23, 33.71], [-6.97, 6.18, 31.78], [-2.42, 12.06, 31.78], [-3.76, 11.99, 29.82], [-5.64, 6.22, 29.85], [-7.02, 6.14, 27.93], [-2.48, 12.04, 27.81], [-4.09, 12.02, 26.01], [-5.74, 6.22, 25.91], [-1.97, 6.18, 42.95], [-3.26, 4.31, 43.55], [-4.44, 4.25, 41.49], [-0.23, 6.24, 41.41], [-1.59, 6.17, 39.47], [-3.11, 4.29, 39.5], [-4.44, 4.24, 37.56], [-0.23, 6.23, 37.56], [-1.58, 6.18, 35.64], [-3.09, 4.29, 35.64], [-4.44, 4.24, 33.71], [-0.23, 6.23, 33.71], [-1.58, 6.18, 31.78], [-3.09, 4.29, 31.78], [-4.46, 4.22, 29.89], [-0.21, 6.26, 29.88], [-1.54, 6.19, 27.95], [-3.03, 4.3, 27.99], [-4.78, 4.21, 26.51], [-0.26, 6.28, 26.05], [-7.02, 10.06, 42.95], [-8.31, 8.2, 43.55], [-9.5, 8.13, 41.49], [-5.29, 10.13, 41.41], [-6.65, 10.06, 39.47], [-8.17, 8.18, 39.5], [-9.5, 8.12, 37.56], [-5.28, 10.12, 37.56], [-6.63, 10.06, 35.64], [-8.15, 8.18, 35.64], [-9.5, 8.12, 33.71], [-5.28, 10.12, 33.71], [-6.63, 10.06, 31.78], [-8.15, 8.18, 31.78], [-9.49, 8.12, 29.87], [-5.28, 10.11, 29.85], [-6.64, 10.05, 27.92], [-8.16, 8.16, 27.9], [0.25, 0.39, 26.28], [-5.5, 10.09, 25.84], [-1.63, 10.06, 42.95], [-2.92, 8.2, 43.55], [-4.11, 8.13, 41.49], [0.1, 10.13, 41.41], [-1.26, 10.06, 39.47], [-2.78, 8.18, 39.5], [-4.11, 8.12, 37.56], [0.11, 10.12, 37.56], [-1.24, 10.06, 35.64], [-2.76, 8.18, 35.64], [-4.11, 8.12, 33.71], [0.11, 10.12, 33.71], [-1.24, 10.06, 31.78], [-2.76, 8.18, 31.78], [-4.12, 8.11, 29.88], [0.07, 10.13, 29.84], [-1.27, 10.07, 27.88], [-2.76, 8.17, 27.94], [-4.47, 8.12, 26.4], [0.04, 10.13, 25.92], [3.42, 6.18, 42.95], [2.13, 4.31, 43.55], [0.95, 4.25, 41.49], [-4.95, 14.01, 41.41], [3.8, 6.17, 39.47], [2.28, 4.29, 39.5], [0.95, 4.24, 37.56], [-4.95, 14.0, 37.56], [3.81, 6.18, 35.64], [2.3, 4.29, 35.64], [0.95, 4.24, 33.71], [-4.95, 14.0, 33.71], [3.81, 6.18, 31.78], [2.3, 4.29, 31.78], [0.94, 4.23, 29.86], [-4.92, 14.0, 29.91], [3.77, 6.22, 28.07], [2.34, 4.3, 27.96], [1.03, 4.33, 26.03], [-5.16, 14.08, 26.12]], "relaxed_positions_A": [[-2.02, 11.27, 6.85], [-4.05, 10.19, 7.39], [-2.02, 7.83, 7.44], [-2.02, 13.36, 7.8], [-4.04, 12.32, 8.55], [-4.04, 9.67, 9.72], [-2.02, 8.57, 10.45], [-8.09, 6.31, 10.66], [-4.04, 11.81, 10.85], [-2.02, 10.73, 11.56], [-2.02, 8.09, 12.84], [-8.08, 6.99, 13.6], [-4.04, 12.5, 13.76], [-2.02, 10.24, 13.93], [-4.04, 9.15, 14.69], [-8.08, 6.51, 15.97], [-4.04, 13.18, 16.72], [-2.02, 10.92, 16.89], [-4.04, 8.66, 17.06], [-4.04, 15.34, 17.81], [-4.1, 12.73, 19.12], [-2.04, 11.61, 19.82], [-4.07, 9.37, 20.01], [-4.04, 14.86, 20.23], [-2.05, 13.76, 20.91], [-2.13, 11.09, 22.12], [-4.04, 9.99, 22.94], [-6.06, 7.84, 22.98], [-1.92, 13.28, 23.26], [-3.83, 12.08, 24.16], [-4.05, 3.5, 6.85], [-0.01, 10.19, 7.39], [2.02, 7.83, 7.44], [-4.04, 5.59, 7.8], [-0.0, 12.32, 8.55], [-0.0, 9.67, 9.72], [2.02, 8.57, 10.45], [-4.04, 6.31, 10.66], [-0.0, 11.81, 10.85], [2.02, 10.73, 11.56], [2.02, 8.09, 12.84], [-4.04, 6.99, 13.6], [-6.06, 4.73, 13.76], [2.02, 10.24, 13.93], [0.0, 9.15, 14.69], [-4.04, 6.51, 15.97], [-6.06, 5.42, 16.72], [-4.04, 3.16, 16.89], [0.0, 8.66, 17.06], [-6.06, 7.57, 17.81], [-6.07, 4.92, 19.07], [-4.02, 3.82, 19.82], [0.01, 9.34, 19.99], [-6.07, 7.08, 20.16], [-4.02, 5.99, 20.86], [-3.98, 3.21, 22.1], [-0.01, 10.07, 22.85], [-2.07, 7.84, 23.12], [-4.03, 5.54, 23.17], [0.04, 12.24, 23.38], [-6.07, 11.27, 6.85], [-8.09, 10.19, 7.39], [-6.07, 7.83, 7.44], [4.04, 5.59, 7.8], [2.02, 4.56, 8.55], [-8.09, 9.67, 9.72], [-6.07, 8.57, 10.45], [4.04, 6.31, 10.66], [2.02, 4.05, 10.85], [-6.06, 10.73, 11.56], [-6.06, 8.09, 12.84], [4.04, 6.99, 13.6], [2.02, 4.73, 13.76], [-6.06, 10.24, 13.93], [-8.08, 9.15, 14.69], [4.04, 6.51, 15.97], [2.02, 5.42, 16.72], [-6.06, 10.92, 16.89], [-8.08, 8.66, 17.06], [2.02, 7.57, 17.81], [2.06, 4.97, 19.1], [-6.07, 11.63, 19.9], [-8.08, 9.37, 20.06], [2.04, 7.1, 20.16], [4.0, 6.04, 21.08], [-6.1, 11.18, 22.3], [-8.05, 10.02, 23.08], [-10.0, 7.75, 23.27], [4.02, 5.48, 23.44], [1.94, 4.36, 24.35], [-0.0, 3.5, 6.85], [-2.03, 2.42, 7.39], [-0.0, 0.06, 7.44], [-0.0, 5.59, 7.8], [-2.02, 4.56, 8.55], [-2.02, 1.91, 9.72], [-0.0, 0.81, 10.45], [-0.0, 6.31, 10.66], [-2.02, 4.05, 10.85], [0.0, 2.96, 11.56], [0.0, 0.32, 12.84], [0.0, 6.99, 13.6], [-2.02, 4.73, 13.76], [0.0, 2.48, 13.93], [4.04, 9.15, 14.69], [0.0, 6.51, 15.97], [-2.02, 5.42, 16.72], [0.0, 3.16, 16.89], [4.04, 8.66, 17.06], [-2.02, 7.57, 17.81], [-1.97, 4.93, 19.09], [0.04, 3.84, 19.85], [-1.98, 1.57, 20.04], [-2.01, 7.1, 20.17], [0.06, 6.05, 20.91], [0.14, 3.34, 22.2], [-1.97, 2.34, 22.98], [2.06, 7.86, 23.75], [-0.08, 5.53, 23.25], [-2.04, 4.51, 23.61], [-2.33, 2.27, 43.0], [2.44, 8.17, 43.6], [1.26, 8.11, 41.53], [-0.59, 2.34, 41.45], [-1.96, 2.27, 39.52], [2.59, 8.15, 39.55], [1.26, 8.09, 37.61], [-0.59, 2.33, 37.61], [-1.94, 2.27, 35.68], [2.61, 8.15, 35.68], [1.26, 8.09, 33.76], [-0.59, 2.33, 33.76], [-1.94, 2.27, 31.83], [2.61, 8.15, 31.83], [1.27, 8.14, 29.87], [-0.59, 2.34, 29.89], [-1.85, 2.28, 27.89], [2.63, 8.22, 27.94], [1.21, 8.07, 26.04], [-0.58, 2.46, 25.87], [-7.38, 6.15, 43.0], [-2.61, 12.05, 43.6], [-3.79, 11.99, 41.53], [-5.65, 6.22, 41.45], [-7.01, 6.15, 39.52], [-2.46, 12.03, 39.55], [-3.79, 11.97, 37.61], [-5.64, 6.21, 37.61], [-6.99, 6.15, 35.68], [-2.44, 12.03, 35.68], [-3.79, 11.97, 33.76], [-5.64, 6.21, 33.76], [-6.99, 6.15, 31.83], [-2.44, 12.03, 31.83], [-3.79, 11.96, 29.87], [-5.66, 6.2, 29.89], [-7.05, 6.11, 27.98], [-2.51, 12.01, 27.86], [-4.11, 11.99, 26.06], [-5.8, 6.2, 25.95], [-1.99, 6.15, 43.0], [-3.28, 4.29, 43.6], [-4.47, 4.22, 41.53], [-0.26, 6.22, 41.45], [-1.62, 6.15, 39.52], [-3.14, 4.27, 39.55], [-4.47, 4.21, 37.61], [-0.25, 6.21, 37.61], [-1.6, 6.15, 35.68], [-3.12, 4.27, 35.68], [-4.47, 4.21, 33.76], [-0.25, 6.21, 33.76], [-1.6, 6.15, 31.83], [-3.12, 4.27, 31.83], [-4.48, 4.2, 29.92], [-0.24, 6.23, 29.92], [-1.56, 6.16, 27.98], [-3.06, 4.27, 28.01], [-4.83, 4.2, 26.56], [-0.26, 6.25, 26.09], [-7.05, 10.04, 43.0], [-8.34, 8.17, 43.6], [-9.52, 8.11, 41.53], [-5.31, 10.1, 41.45], [-6.67, 10.03, 39.52], [-8.19, 8.15, 39.55], [-9.52, 8.09, 37.61], [-5.31, 10.09, 37.61], [-6.66, 10.03, 35.68], [-8.17, 8.15, 35.68], [-9.52, 8.09, 33.76], [-5.31, 10.09, 33.76], [-6.66, 10.03, 31.83], [-8.17, 8.15, 31.83], [-9.52, 8.1, 29.89], [-5.31, 10.08, 29.89], [-6.66, 10.0, 27.96], [-8.2, 8.14, 27.91], [0.24, 0.35, 26.2], [-5.53, 10.07, 25.88], [-1.66, 10.04, 43.0], [-2.95, 8.17, 43.6], [-4.13, 8.11, 41.53], [0.08, 10.1, 41.45], [-1.28, 10.03, 39.52], [-2.8, 8.15, 39.55], [-4.13, 8.09, 37.61], [0.08, 10.09, 37.61], [-1.27, 10.03, 35.68], [-2.78, 8.15, 35.68], [-4.13, 8.09, 33.76], [0.08, 10.09, 33.76], [-1.27, 10.03, 31.83], [-2.78, 8.15, 31.83], [-4.14, 8.08, 29.92], [0.05, 10.11, 29.88], [-1.29, 10.04, 27.92], [-2.78, 8.15, 27.98], [-4.51, 8.09, 26.45], [0.0, 10.1, 25.95], [3.4, 6.15, 43.0], [2.11, 4.29, 43.6], [0.92, 4.22, 41.53], [-4.97, 13.98, 41.45], [3.77, 6.15, 39.52], [2.25, 4.27, 39.55], [0.92, 4.21, 37.61], [-4.97, 13.97, 37.61], [3.79, 6.15, 35.68], [2.27, 4.27, 35.68], [0.92, 4.21, 33.76], [-4.97, 13.97, 33.76], [3.79, 6.15, 31.83], [2.27, 4.27, 31.83], [0.92, 4.21, 29.89], [-4.94, 13.98, 29.95], [3.74, 6.18, 28.11], [2.32, 4.27, 28.01], [1.04, 4.29, 26.06], [-5.2, 14.04, 26.16]], "largest_force_eV_per_A": 0.066}, "run_times": ["structure search with the learned potential PET-MAD and D3 (240 atoms): 680 s on 16 vCPUs (AMD EPYC).", "r²SCAN+rVV10 potentials and edges of a bulk crystal in our DFT code, 2 runs (2 to 5 atoms): 3 to 5 s each on 16 vCPUs (AMD EPYC).", "HSE06 band edges of a bulk crystal in our DFT code, 2 runs (2 to 5 atoms): 8 s each on 16 vCPUs (AMD EPYC, Intel Xeon).", "r²SCAN+rVV10 relaxation of a slab in our DFT code, 3 runs (120 to 240 atoms): 103 to 1,168 s each on 16 vCPUs (AMD EPYC, Intel Xeon).", "r²SCAN+rVV10 single point of a slab in our DFT code, 3 runs (120 to 240 atoms): 45 to 295 s each on 16 vCPUs (AMD EPYC)."]}